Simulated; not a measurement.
{"formula": "RaPa2S6", "space_group": "P-31m", "property": "Bader charges", "method": {"name": "r²SCAN+rVV10, with Bader's analysis of the density", "program": "our DFT code", "known_error": "In our tests on over 100 crystals, our DFT code's and VASP's mean charges of an element differed by 0.01 e in the median, and by about 0.3 e at most, in perchlorates, where our DFT code's match a calculation with all the electrons."}, "notes": ["A Bader charge is not an oxidation state: in a salt it's usually smaller, and in an alloy it also counts how the atoms share the space.", "Our own script averages the atoms' charges, and gives any maximum of the density on a bond between two like atoms of a non-metal or metalloid to those atoms.", "The values leave out spin–orbit coupling.", "The remaining notes are on the crystal's structure and ground state.", "Nearly all the compounds of Ra from which the hull is built are copies of like elements' compounds, so a missing competing phase is likelier than usual.", "Few compounds of Pa have been made, so a missing competing phase is likelier than usual.", "The gap in r²SCAN+rVV10 is typically 20 to 30% too narrow, by our tests.", "With spin–orbit coupling a gap in r²SCAN+rVV10 is usually too narrow, so it needn't be nearer the real one than the gap without."], "values": {"mean_charges_e": {"Ra": 1.62, "Pa": 2.37, "S": -1.06}, "mean_basin_volumes_Å3": {"Ra": 33.2, "Pa": 18.8, "S": 34.4}}, "structure": {"cell": {"a": 7.027, "c": 6.518}, "sites": [["Ra", "1a", 0, 0, 0], ["Pa", "2d", "1/3", "2/3", 0.5], ["S", "6k", 0.3861, 0, 0.2725]], "relaxed_in": "r²SCAN+rVV10", "starting_structure": "a guess, made by putting other elements into another crystal's structure, with its cell estimated from like compounds, by learned potentials and a fit to DFT's volumes"}, "ground_state": {"method": "r²SCAN+rVV10", "program": "our DFT code", "energy_above_hull_meV_per_atom": 0, "magnetic_order": "none"}, "run_times": {"this_property": ["Our DFT code, r²SCAN+rVV10 single point with Bader charges (9 atoms, 150 k-points): 46 s on 4 vCPUs (Intel Xeon)."]}}